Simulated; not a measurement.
{"property": "binding of a point defect to a dislocation", "host": "Au", "host_structure": "fcc", "dislocation": "1/2⟨110⟩ 60° dislocation", "burgers_vector": "1/2⟨110⟩, 2.89 Å long", "line": "⟨110⟩", "glide_plane": "{111}", "defect": "Ir in place of Au", "series": ["Substitutes for Au, and its vacancy, at the 1/2⟨110⟩ 60° dislocation in Au, by defect", "Ir in place of Au at the dislocations of Au, by dislocation", "Substitutional Ir at the 1/2⟨110⟩ 60° dislocation in fcc elements, by host"], "definition": "The defect's energy in the perfect crystal less that at its best place found at the core, each over the same cell without it, so that a positive value means attraction. The defect is defined by the atoms added and removed, and may take any shape.", "cell": "A periodic cell of 630 atoms, 8.7 Å long along the line, has two straight dislocations of opposite sign. Each lies 22 Å from the nearest other, and the cell was strained to cancel its mean normal stresses across the line, which leaves shear stresses of up to 0.6 GPa. Like dislocations repeat every 44 Å on a glide plane, which makes a split or spread core narrower than a lone one. One dislocation takes the defect.", "method": "Plane-wave PAW DFT in our DFT code, at 0 K, with no vibrations or spin–orbit coupling. Every run has a cutoff of 330 eV (the middle of its fade, and below the program's default for many elements), with our DFT code's larger frozen core for Au, and Gaussian smearing of 0.25 eV. PBEsol relaxed the structures, at its own lattice. The values in r²SCAN and RPBE are single points on those, scaled to each one's own volume. Each supercell's energy follows our DFT code's search for lower electronic states, magnetic ones included. The reference is a perfect supercell of 243 atoms with the same length along the line. Forces are under 0.02 eV/Å, with the atoms over 12 Å across the line from the defect held, on a 1×1×2 k-mesh that is shifted by a quarter step. Half-shifted meshes of 2×2×7 and 3×3×7 in the two cells, run from the same moments with no new search, change PBEsol's binding by +0.07 eV, which is added to each method's value. They also decide between places within 0.08 eV.", "search": "At the core the learned potential PET-MAD made 41 relaxations, from unlike sites and from random leaps. DFT relaxed 6 structures: the lowest of those and some sites picked for their strain or bonding. The perfect crystal was searched likewise, with 1 in DFT.", "known_errors": "This kind of calculation narrowly missed its check against measurements. r²SCAN gave 9 of 13 bindings within a factor of 1.5 (median error 18%), while H in Al, N in Fe, O in Ta and Ag in Al were 36 to 70% too weak. Differences between like cases had 13 of 16 signs right, but a median error of 53%, where 50% was allowed. That covers only the hosts Al, Fe, Ni, Cu, Ag, Ta and W. In a test with embedded-atom potentials, this cell bound a vacancy 15% more strongly in Al and 26% more strongly in Cu than a cell over twice as wide. In 5 DFT repeats, a line at least half as long again changed the binding by 0.015 eV (3%) on average. In 11 random cases, a search twice as wide and from another seed changed none by over 0.03 eV (3%). On nine bindings in Al, Cu, Mo and W, eight of them in smaller cells, r²SCAN in VASP differed by 0.012 eV (2%) on average, and by at most 0.035 eV (9%). On 27 in Al, Nb and Ta it differed by 0.029 eV (4%) on average, and most for Fe, whose moments differed too: by 0.12 eV (14%) in Ta, and by 0.23 eV in Nb, where our DFT code found no binding. In 58 tests of r²SCAN, PBEsol and RPBE on small cells, these settings gave forces within 0.5% of those at 600 eV with the default cores.", "binding_energy_eV": {"PBEsol": 0.04, "r²SCAN": 0.06, "RPBE": 0.07}, "agreement": "All find attraction. They span 0.03 eV, or 53% of their mean size.", "by_place": {"about": "PBEsol's binding at each unlike place that it relaxed, on the relaxations' mesh, plus the finer meshes' change of the best place's binding. So the other rows can be 0.1 eV off.", "columns": ["x from the core's middle (Å)", "y", "the clean site's volume (% over the crystal's)", "nearest atoms", "binding (eV)"], "rows": [[-5.8, -0.3, -1.2, "11 Au at 2.73–2.89 Å", 0.04], [-3.4, -0.4, -1.3, "11 Au at 2.73–2.89 Å", 0.04], [-1.1, -0.3, -1.2, "12 Au at 2.73–3.26 Å", 0.02], [-15.5, 0.1, -0.1, "12 Au at 2.81–2.90 Å", 0.02, "between the dislocations"], [1.3, -0.3, -0.9, "12 Au at 2.74–3.02 Å", 0.01], [-3.2, 2.1, 4.7, "12 Au at 2.78–3.23 Å", -0.22]]}, "structures_in_PBEsol": {"about": "Of the main states. Atoms are given in Å from the guest, with z along the line, and at the core y normal to {111}. The crystal's nearest neighbours are 2.89 Å apart. A Löwdin charge depends on its basis, and suits only a comparison of the two places.", "clean_core": {"atoms_unlike_the_crystal's_by_common_neighbour_analysis_in_2.89_ang_of_line": {"hcp": 7, "other": 5}}, "at_the_core": {"ang_from_the_core's_middle": 5.8, "side": "the extra half-plane's (compressed)", "clean_site's_Voronoi_volume_percent_over_the_crystal's": -1.2, "nearest_atoms": "11 Au at 2.73–2.89 Å", "ang_off_its_site": 0.04, "host_atoms_that_moved_over_0.3_bonds": 0, "Lowdin_charge_e": -0.25, "moment_added_to_the_cell_muB": 0.0, "atoms": ["Ir 0.00 0.00 0.00", "Au 2.35 0.01 1.40", "Au -2.36 0.14 -1.40", "Au 2.34 0.01 -1.45", "Au -2.36 0.13 1.45", "Au -0.11 2.40 -1.39", "Au -0.10 2.40 1.44", "Au 0.68 -2.38 1.36", "Au 0.00 0.02 -2.86", "Au 0.00 0.02 2.87", "Au -1.73 -2.29 -0.04", "Au 0.68 -2.37 -1.50", "Au 2.56 2.43 0.00", "Au -2.76 2.55 0.07", "Au 3.12 -2.43 -0.11", "Au -1.75 -2.33 2.85", "Au -1.75 -2.33 -2.93"]}, "in_the_perfect_crystal": {"nearest_atoms": "12 Au at 2.85–2.87 Å", "ang_off_its_site": 0.0, "host_atoms_that_moved_over_0.3_bonds": 0, "Lowdin_charge_e": -0.25, "moment_added_to_the_cell_muB": 0.0, "atoms": ["Ir 0.00 0.00 0.00", "Au 0.82 -2.32 -1.43", "Au -0.82 2.32 1.43", "Au 2.47 0.00 -1.43", "Au -2.47 0.00 1.43", "Au -2.47 0.00 -1.43", "Au 2.47 0.00 1.43", "Au 0.82 -2.33 1.43", "Au -0.82 2.33 -1.43", "Au -1.65 -2.33 0.00", "Au 1.65 2.33 0.00", "Au 0.00 0.00 -2.87", "Au 0.00 0.00 2.87", "Au 3.34 -2.36 0.00", "Au -1.67 -2.36 -2.90", "Au -3.34 2.37 0.00", "Au 1.67 2.36 2.90", "Au -1.67 -2.37 2.90", "Au 1.67 2.37 -2.90"]}}, "run_times": ["PBEsol relaxation of the host alone in the dipole's cell, with a search for lower electronic states, in our DFT code (630 atoms): 240 s on one H200.", "a search of a defect's sites and shapes, with the learned potential PET-MAD, 2 runs (243 to 630 atoms): 64 to 135 s each on 16 vCPUs (AMD EPYC, Intel Xeon).", "PBEsol relaxation of the defect in the dipole's cell, with a search for lower electronic states, in our DFT code, 6 runs (630 atoms): 173 to 192 s each on one H100.", "PBEsol single point of the host alone in the dipole's cell, on a finer mesh, in our DFT code (630 atoms): 78 s on one H200.", "PBEsol single point of the defect in the dipole's cell, on a finer mesh, in our DFT code, 3 runs (630 atoms): 172 to 174 s each on one H100.", "r²SCAN single point of the defect in the dipole's cell, with a search for lower electronic states, in our DFT code (630 atoms): 259 s on one H100.", "r²SCAN single point of the host alone in the dipole's cell, with a search for lower electronic states, in our DFT code (630 atoms): 214 s on one H100.", "RPBE single point of the defect in the dipole's cell, with a search for lower electronic states, in our DFT code (630 atoms): 159 s on one H100.", "RPBE single point of the host alone in the dipole's cell, with a search for lower electronic states, in our DFT code (630 atoms): 135 s on one H100.", "PBEsol relaxation of the host alone in the perfect supercell, with a search for lower electronic states, in our DFT code (243 atoms): 644 s on 16 vCPUs (AMD EPYC).", "PBEsol relaxation of the defect in the perfect supercell, with a search for lower electronic states, in our DFT code (243 atoms): 27 s on one H100.", "PBEsol single point of the host alone in the perfect supercell, on a finer mesh, in our DFT code (243 atoms): 26 s on one H100.", "PBEsol single point of the defect in the perfect supercell, on a finer mesh, in our DFT code (243 atoms): 28 s on one H100.", "r²SCAN single point of the defect in the perfect supercell, with a search for lower electronic states, in our DFT code (243 atoms): 36 s on one H100.", "r²SCAN single point of the host alone in the perfect supercell, with a search for lower electronic states, in our DFT code (243 atoms): 846 s on 16 vCPUs (AMD EPYC).", "RPBE single point of the defect in the perfect supercell, with a search for lower electronic states, in our DFT code (243 atoms): 25 s on one H100.", "RPBE single point of the host alone in the perfect supercell, with a search for lower electronic states, in our DFT code (243 atoms): 603 s on 16 vCPUs (AMD EPYC)."]}